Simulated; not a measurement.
{"property": "how strain changes a point defect's energies", "host": "4H-SiC", "formula": "SiC", "defect": "Ga on a site of Si paired with Si on a site of C", "symbol": "Ga_Si–Si_C", "method": "Plane-wave PAW DFT, in a supercell of 400 sites with one k-point at Γ, Gaussian smearing of 0.01 eV and no symmetry, at 0 K and without vibrations, dispersion or spin–orbit coupling. Each charge starts from its own lowest site, structure and spin, which a search of many sites, rebonded shapes and random moves had found in r²SCAN and HSE06, without strain and with an older build. HSE06 relaxed the atoms to 0.005 eV/Å without strain, and to 0.01 at each strain of the series. DD-r²SCAN and r²SCAN each moved the atoms again, without strain. Each method has its own lattice and elastic constants, and its cutoff's middle is 390 eV in HSE06, 450 eV in DD-r²SCAN and 450 eV in r²SCAN. DD-r²SCAN is a dielectric-dependent global hybrid on r²SCAN, whose 15.1% of exact exchange is the inverse of r²SCAN's optical permittivity. G₀W₀ gives only the slope of the host's gap, on r²SCAN's orbitals and lattice and among 6×6×2 k-points. Each relaxed cell was searched for lower electronic states, with an open shell's net spin held. A strained one starts from the unstrained structure and magnetic order, so another form may come lower under strain. Dipoles come from the stress less the perfect supercell's, averaged over the defect's own symmetry. Charged formation energies have Kumagai and Oba's correction, with r²SCAN's static permittivity and its slope in the strain. Their dipoles take the band edge's own slope, in place of the program's estimated offset.", "known_error": "Against measurements, and as a share of their mean size, HSE06 missed the volumes of 12 dopants in Si, Ge, GaAs and diamond by 20% on average, the pressure shifts of 16 levels in Si, Ge, GaAs and InP by 19%, and the traceless dipoles of 6 defects in Si and diamond by 26%, with every clear sign right. Most of those levels' shifts are largely the band's own. No other host was checked, and so no oxide or nitride.", "definitions": "Strain and stress are positive in tension. The conventional cell's a lies along x and its b in the plane of x and y, and tensors are listed as xx, yy, zz, yz, xz and xy. The elastic dipole is minus the formation energy's slope in the strain, with the atoms' chemical potentials fixed. The relaxation volume is that energy's slope in the pressure, where 1 Å³ is 6.24 meV/GPa. It's the crystal's change of volume at a fixed number of sites. An atom's listed neighbours are only its nearest, and may leave out bonds that are over about a tenth longer. A charged defect's values depend on where its electrons go, and have the Fermi level tied to the valence band's top unless they name the conduction band. Where a strain splits either edge, dipoles and slopes take its mean, while the series takes the highest valence state and the lowest conduction one. Under biaxial strain the crystal is a film on the named plane with a free face, and under uniaxial stress a bar along the named direction with free sides, both by linear elasticity. Slopes are for the printed orientation under each equivalent plane or direction. The series takes at each sign the one that lowers the energy most, as if the defect could turn. Each charge is oriented and turned by itself, so the difference of two charges' printed slopes needn't be a level's. The values hold only for the printed form and its copies under the host's symmetry. Any form on an unlike site or along an unlike bond (basal instead of along c, or the reverse) wasn't strained, though it can lie close in energy and have slopes of the other sign.", "notes": ["At the charge -1: In the search this pair lay above its separated parts at every Fermi level, so it isn't bound, and would last only while they can't move.", "By the search it can also take the charge +1 and +5, at which it wasn't strained."], "host_crystal": {"space_group": "P6_3mc", "a_b_c_Å": {"HSE06": [3.073, 3.073, 10.056], "DD-r²SCAN": [3.069, 3.069, 10.048], "r²SCAN": [3.078, 3.078, 10.077]}, "volume_per_atom_Å3": {"HSE06": 10.28, "DD-r²SCAN": 10.25, "r²SCAN": 10.33}, "bulk_modulus_GPa": {"HSE06": 233, "DD-r²SCAN": 235, "r²SCAN": 227}, "elastic_constants_in_HSE06_GPa": {"C11": 528, "C12": 115, "C13": 58, "C33": 577, "C44": 171, "C66": 207}, "band_gap_eV": {"HSE06": 3.15, "DD-r²SCAN": 3.51, "r²SCAN": 2.61}, "gap_under_pressure_meV_per_GPa": {"HSE06": 2.4, "DD-r²SCAN": 3.0, "r²SCAN": 2.2, "G₀W₀": 4.4}, "dipole_to_add_per_unit_charge_for_the_conduction_band_in_HSE06_eV": [-2.6, -2.6, 6.7, 0.0, 0.0, 0.0]}, "states": [{"charge": 0, "net_spin_μB": 1, "structure_in_HSE06": {"point_group_within_0.04_Å": "m", "in_words": "One Ga has 3 C at 1.95 Å and 1 Si at 2.29 Å, and lies 0.36 Å from a site of Si, which in the perfect crystal has 4 neighbours at a mean 1.89 Å. One Si has 3 Si at 2.15 to 2.16 Å and 1 Ga at 2.29 Å, and lies on a site of C, which in the perfect crystal has 4 neighbours at a mean 1.88 Å. The host's other largest moves are Si by 0.31 Å. The largest moments, in μB, are 0.29 on Si and 0.16 on Ga.", "nearest_atoms_Å": ["Ga 0.00 1.07 0.40", "Si 0.00 -1.07 -0.40", "C 0.00 0.74 2.32", "C 1.67 1.69 -0.41", "C -1.67 1.69 -0.41", "Si 1.77 -2.03 0.38", "Si -1.77 -2.03 0.38", "Si 0.00 -1.01 -2.55"]}, "Bader_charges_and_volumes_in_HSE06": "Ga +1.08 e and 10.4 Å³; Si +1.31 e and 10.3 Å³; the perfect host's C -2.87 e and 16.3 Å³; the perfect host's Si +2.87 e and 4.3 Å³", "elastic_dipole_eV": {"HSE06": [29.4, 19.3, 29.7, -3.0, 0.0, 0.0], "DD-r²SCAN": [29.8, 19.5, 30.1, -3.1, 0.0, 0.0], "r²SCAN": [29.0, 18.8, 29.4, -2.8, 0.0, 0.0]}, "relaxation_volume_Å3": {"HSE06": 18.0, "DD-r²SCAN": 18.1, "r²SCAN": 18.2}, "slopes_of_the_formation_energy": {"meV_per_%_of_biaxial_strain": {"(0 0 1)": {"HSE06": -428, "DD-r²SCAN": -438, "r²SCAN": -426}}, "meV_per_%_of_strain_under_uniaxial_stress": {"[1 0 0]": {"HSE06": -230, "DD-r²SCAN": -237, "r²SCAN": -232}, "[1 1 0], [0 1 0]": {"HSE06": -139, "DD-r²SCAN": -144, "r²SCAN": -140}}}}, {"charge": -1, "net_spin_μB": 0, "structure_in_HSE06": {"point_group_within_0.1_Å": "m", "in_words": "One Ga has 3 C at 1.98 Å and 1 Si at 2.19 Å, and lies 0.31 Å from a site of Si, which in the perfect crystal has 4 neighbours at a mean 1.89 Å. One Si has 3 Si at 2.14 Å and 1 Ga at 2.19 Å, and lies on a site of C, which in the perfect crystal has 4 neighbours at a mean 1.88 Å.", "nearest_atoms_Å": ["Ga 0.00 1.03 0.38", "Si 0.00 -1.03 -0.38", "C 1.67 1.73 -0.41", "C 0.00 0.77 2.34", "C -1.67 1.73 -0.41", "Si 1.74 -2.04 0.35", "Si -1.74 -2.04 0.35", "Si 0.00 -1.04 -2.51"]}, "Bader_charges_and_volumes_in_HSE06": "Ga +1.00 e and 10.5 Å³; Si +1.27 e and 10.0 Å³", "elastic_dipole_eV": {"HSE06": [27.4, 25.2, 31.6, -0.7, 0.0, 0.0], "DD-r²SCAN": [27.8, 25.5, 32.1, -0.8, 0.0, 0.0], "r²SCAN": [26.9, 24.6, 31.1, -0.8, 0.0, 0.0]}, "relaxation_volume_Å3": {"HSE06": 19.3, "DD-r²SCAN": 19.4, "r²SCAN": 19.5}, "relaxation_volume_with_the_Fermi_level_at_the_conduction_band_Å3": {"HSE06": 19.0, "DD-r²SCAN": 19.0, "r²SCAN": 19.1}, "slopes_of_the_formation_energy": {"meV_per_%_of_biaxial_strain": {"(0 0 1)": {"HSE06": -463, "DD-r²SCAN": -475, "r²SCAN": -459}}, "meV_per_%_of_strain_under_uniaxial_stress": {"[1 0 0]": {"HSE06": -197, "DD-r²SCAN": -203, "r²SCAN": -197}, "[1 1 0], [0 1 0]": {"HSE06": -176, "DD-r²SCAN": -183, "r²SCAN": -177}}}}], "levels": [{"transition": "(0/-1)", "above_the_valence_band_eV": {"HSE06": 1.49, "DD-r²SCAN": 1.64, "r²SCAN": 1.15}, "growth_of_its_distance_from_the_valence_band_meV_per_GPa": {"HSE06": 8, "DD-r²SCAN": 9, "r²SCAN": 8}, "growth_of_its_distance_from_the_conduction_band_meV_per_GPa": {"HSE06": -6, "DD-r²SCAN": -6, "r²SCAN": -6}}], "agreement_of_the_methods": "Each of the defect's volumes and slopes has 3 methods. Of the 11 that aren't close to zero, they agree on every sign, and their range is a median 3% of the largest size. They agree on the order of the charges' volumes.", "series_in_HSE06": {"hydrostatic_pressure": {"volume_change_%": [-1.5, 0.0, 1.5], "pressure_GPa": [3.6, 0.0, -3.38], "band_gap_eV": [3.154, 3.146, 3.137], "charge_0": {"change_in_formation_energy_meV": [397, 0, -388], "mean_distance_from_Ga_to_its_3_nearest_C_Å": [1.942, 1.952, 1.962], "mean_distance_from_Si_to_its_3_nearest_Si_Å": [2.147, 2.155, 2.163]}, "charge_-1": {"change_in_formation_energy_meV": [426, 0, -417], "mean_distance_from_Ga_to_its_3_nearest_C_Å": [1.968, 1.978, 1.989], "mean_distance_from_Si_to_its_3_nearest_Si_Å": [2.128, 2.137, 2.145]}, "(0/-1)_above_the_valence_band_eV": [1.522, 1.493, 1.465]}, "biaxial_strain_on_(0 0 1)": {"strain_%": [-2.0, -1.0, 0.0, 1.0, 2.0], "stress_GPa": [-13.71, -6.58, 0.0, 6.06, 11.62], "volume_change_per_unit_strain": 1.8, "band_gap_eV": [2.986, 3.073, 3.146, 3.145, 3.042], "rise_of_the_valence_top_beyond_its_mean_slope_meV": [14, 3, 0, 62, 158], "charge_0": {"change_in_formation_energy_meV": [851, 427, 0, -428, -856], "mean_distance_from_Ga_to_its_3_nearest_C_Å": [1.933, 1.942, 1.952, 1.962, 1.972], "mean_distance_from_Si_to_its_3_nearest_Si_Å": [2.138, 2.147, 2.155, 2.164, 2.173]}, "charge_-1": {"change_in_formation_energy_meV": [927, 464, 0, -521, -1065], "mean_distance_from_Ga_to_its_3_nearest_C_Å": [1.957, 1.967, 1.978, 1.989, 2.001], "mean_distance_from_Si_to_its_3_nearest_Si_Å": [2.119, 2.128, 2.137, 2.146, 2.155]}, "(0/-1)_above_the_valence_band_eV": [1.569, 1.53, 1.493, 1.401, 1.284]}, "uniaxial_stress_along_[1 0 0]_unless_another_is_named": {"strain_%": [-1.0, 0.0, 1.0], "stress_GPa": [-5.12, 0.0, 4.87], "volume_change_per_unit_strain": 0.71, "band_gap_eV": [3.04, 3.146, 3.068], "rise_of_the_valence_top_beyond_its_mean_slope_meV": [55, 0, 50], "charge_0": {"direction": ["[1 1 0]", null, "[1 0 0]"], "change_in_formation_energy_meV": [129, 0, -230], "mean_distance_from_Ga_to_its_3_nearest_C_Å": [1.95, 1.952, 1.958], "mean_distance_from_Si_to_its_3_nearest_Si_Å": [2.153, 2.155, 2.16]}, "charge_-1": {"direction": ["[1 1 0]", null, "[1 0 0]"], "change_in_formation_energy_meV": [121, 0, -247], "mean_distance_from_Ga_to_its_3_nearest_C_Å": [1.975, 1.978, 1.985], "mean_distance_from_Si_to_its_3_nearest_Si_Å": [2.134, 2.137, 2.142]}, "(0/-1)_above_the_valence_band_eV": [1.485, 1.493, 1.476]}}, "run_times": ["HSE06 relaxation and search for lower states of the perfect supercell, in the DFT code (400 atoms): 36 s on one H200.", "HSE06 relaxation and search for lower states, in the DFT code, 2 runs (400 atoms): 32 to 33 s each on one H100.", "HSE06 relaxations and searches for lower states under strain of the perfect supercell, in the DFT code, 3 runs (400 atoms): 63 to 113 s each on one H200.", "HSE06 relaxations and searches for lower states under strain of the perfect supercell, in the DFT code (400 atoms): 61 s on one H100.", "HSE06 relaxations and searches for lower states under strain, in the DFT code, 2 runs (400 atoms): 213 s each on one H100.", "DD-r²SCAN relaxation and search for lower states of the perfect supercell, in the DFT code (400 atoms): 45 s on one H100.", "DD-r²SCAN relaxation and search for lower states, in the DFT code, 2 runs (400 atoms): 44 to 50 s each on one H100.", "r²SCAN relaxation and search for lower states of the perfect supercell, in the DFT code (400 atoms): 122 s on 16 vCPUs (AMD EPYC).", "r²SCAN relaxation and search for lower states, in the DFT code, 2 runs (400 atoms): 210 to 321 s each on 16 vCPUs (AMD EPYC 9755, Intel Xeon 6975P-C)."]}